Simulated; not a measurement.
{"formula": "W2RuB2", "space_group": "Pnnm", "property": "orbital make-up of the electronic states", "method": {"name": "r²SCAN, with Löwdin's projections of the states", "program": "our DFT code", "known_error": "In our tests on 61 crystals, our DFT code and VASP agreed within 0.05 eV on a centre and 1 point on a share nine times in ten, but another choice of orbitals often changes a share by 10 to 60% of itself, and typically moves a centre by 0.1 eV, or by 0.3 for an early metal's d and 0.7 for a metal's p."}, "notes": ["Our DFT code projects the states on free atoms' orbitals, made orthogonal by Löwdin's method, and our own script averages over energy, so counts and shares are approximate.", "A shell's centre is the mean energy of the middle 80% of its filled states, over all its element's atoms, and its marks are the means around their 10% and 90% points. Its count includes its share of the bonds, so a formally empty shell has one too.", "Energies are from the Fermi level, and states are counted down to −12 eV, or −17 for W 5d and B 2p. A shell may have gaps between its marks, so its centre is a mean and needn't be a level. Weight in a distant band can pull a mark far out, and the centre too.", "Densities of states are of both spins, and are converged to about 5%, except beside narrow peaks and in dips. Those at the Fermi level are averaged over about 0.1 eV, so beside a steep edge they take in its tail.", "The rest of the states lies in shells that aren't named, such as most elements' outer s, or in no orbital, as between the atoms. Most metals' empty p shells aren't projected on, so their neighbours' counts and shares take in part of that weight.", "These states are calculated without spin–orbit coupling, which would split W 5d."], "values": {"filled_shells": {"W 5d": {"electrons_per_atom": 4.9, "centre_eV": -4.01, "lower_mark_eV": -8.1, "upper_mark_eV": -0.9}, "Ru 4d": {"electrons_per_atom": 7.2, "centre_eV": -3.61, "lower_mark_eV": -6.3, "upper_mark_eV": -0.9}, "B 2p": {"electrons_per_atom": 2.5, "centre_eV": -5.74, "lower_mark_eV": -9.7, "upper_mark_eV": -2.6}}, "states_at_the_fermi_level_per_eV_per_atom": 0.58, "mean_states_per_eV_per_atom_in_ranges_from_the_fermi_level": {"−1.5 to 0 eV": 0.39, "−0.3 to 0 eV": 0.55, "0 to 0.3 eV": 0.53, "0 to 1.5 eV": 0.52}, "shares_at_the_fermi_level_percent": {"W 5d": 50, "Ru 4d": 39, "B 2p": 7, "the rest": 4}, "states_at_the_fermi_level_per_eV_per_atom_of_its_element": {"W 5d": 0.72, "Ru 4d": 1.14, "B 2p": 0.1}}, "structure": {"cell": {"a": 7.468, "b": 9.6, "c": 3.088}, "sites": [["W", "4g", 0.0754, 0.1392, 0], ["W", "4g", 0.3089, 0.8689, 0], ["Ru", "4g", 0.1197, 0.6066, 0], ["B", "4g", 0.3774, 0.2669, 0], ["B", "4g", 0.3844, 0.4603, 0]], "relaxed_in": "r²SCAN", "starting_structure": "a guess, made by putting other elements into another crystal's structure, and relaxing or resizing it with learned potentials"}, "ground_state": {"method": "r²SCAN", "program": "our DFT code", "energy_above_hull_meV_per_atom": 0, "magnetic_order": "none"}, "notes_on_the_results": {"notes": ["Within 1.5 eV of the Fermi level the density of states, per eV and atom and averaged over about 0.1 eV, is highest (0.60) at −0.05 eV. Within 1.5 eV of the Fermi level it is lowest (0.25) at the lower end of that range."]}, "run_times": {"this_property": ["Our DFT code, r²SCAN single point with density of states (20 atoms, 240 k-points, 1,323-point k-mesh for the density of states): 43 s on 16 vCPUs (AMD EPYC)."]}}